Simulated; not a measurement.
{"title": "Electromigration barriers: the Si interstitial in RhSi", "crystal": {"formula": "RhSi", "structure": "MnP type", "space group": "Pnma (62)", "r²SCAN conventional cell's edges in Å, and its angles": [5.544, 3.09, 6.379, 90.0, 90.0, 90.0]}, "method": "Plane-wave PAW DFT in our DFT code, in a periodic cell of 96 sites, at the perfect crystal's lattice at 0 K, with no spin–orbit coupling or zero-point energy. The learned potential PET-MAD proposed the starting structures, and gives none of the values. Structures and vibrations are r²SCAN's, without spin, with 0.25 eV of Gaussian smearing and k-points about 0.22 Å⁻¹ apart. Energies are single points on an interpolated mesh that is three times as fine, extrapolated from 0.15 eV of smearing to none, each with a search for lower electronic and magnetic states at 0.34 Å⁻¹. PBEsol and RPBE take those structures, scaled to their own volumes of the crystal. The smooth cutoff's middle is 450 eV in r²SCAN and 360 eV in the others. Each energy is corrected to zero pressure, by r²SCAN's stress and bulk modulus. The vibrations of the saddle of hop 3 and the saddle of hop 5 were run separately, in 28 minutes on an H100, and aren't among its listed runs.", "lab_check": "This method missed its lab check. The main method differed from the measured values of 12 energies of vacancies' formation and migration by 12% on average; 5 elements' activation energies of self-diffusion by 3% on average; 5 elements' diffusion coefficients at high temperatures by a factor of 6.9 on average (all too low); 7 tracers' activation energies in compounds by 27% on average (5 too high); and 4 tracers' diffusion coefficients in compounds by a factor of 110 on average (all too low). Those are in Al, Co, Cu, Mo, MoSi2, Ni2Si, Ni3Al, NiAl, TiAl and W, and we found no firm value for Ru, Rh or Ir. Only the compounds' tracers were outside our limits. Compounds were taken as exactly stoichiometric, though a slight excess of one element can move their energies by more than these misses.", "our_tests": "In r²SCAN, in five or six crystals of high symmetry, cells of over twice the size moved 24 single defects' formation energies by 2% on average (0.13 eV at most), and 10 vacancies' barriers by 2% (0.08 eV). One of those cells' 9 searches for an interstitial missed its lowest form, by 0.2 eV. Denser k-points moved such energies by under 1% on average, and prefactors by up to threefold. A second search, on another potential, repeated 20 of 20 defects' barriers, and VASP's single points differed on 13 by under 1% on average (0.04 eV at most). A search can still miss a lower form or route. ", "about": "As this defect travels it carries 1 Si atom with it. A migration barrier is the highest saddle of the lowest route found on which the defect advances without end, over the lowest form that has the same atoms, which needn't lie on that route. How much it carries depends on its number too, so the activation energy adds its formation energy, with atoms taken from or given to the bulk. That is an effective energy at 300 °C, with the chemical potentials that the bulk's single defects set at the exact composition. Rates are from classical harmonic transition-state theory, with the forms in equilibrium with each other, and are poor for barriers under about 0.15 eV. All methods use r²SCAN's vibrations of all the free atoms, in which any mode under 1.0 THz counts as that, but for a saddle's unstable one. Diffusion is that of a walk on the listed hops. A hop with no prefactor of its own takes that of r²SCAN's limiting one, and a form with no vibrations of its own takes the entropy of r²SCAN's lowest. The walk's count of parallel paths can be threefold off. The temperatures stand for a working chip, an accelerated test and the hottest step in making its wiring, at zero pressure. The current's force isn't calculated here. Lengths are in Å, volumes in Å³, charges in e and moments in μB. Bader charges are rough, and are left out where the program found their basins unstable.", "search": {"about": "The potential tried the extra atom's hops, alone and in exchange with a neighbour. The defect could have at most two further misplaced atoms or empty sites, within about 5 Å. It sought no saddle over 7 eV. r²SCAN screened the likely hops by single points, and refined the lowest routes by climbing-image elastic bands.", "on the potential": {"forms": 7, "elastic bands": 190}, "in r²SCAN": {"single points": 16, "relaxations": 4, "elastic bands": 7}}, "effective formation energy of its lowest form, eV": {"r²SCAN": 2.95, "PBEsol": 3.07, "RPBE": 2.78, "spread": "0.29 eV, or 10% of their mean size"}, "supercell": [[0.0, -9.2694, 6.3786], [0.0, 9.2694, 6.3786], [-11.0889, 0.0, -6.3786]], "perfect crystal, in r²SCAN": {"Si": {"mean Bader charge": 0.81, "mean Bader volume": 10.78}, "Rh": {"mean Bader charge": -0.81, "mean Bader volume": 16.6}}, "forms, with energies over each method's lowest": [{"form": 1, "energy, eV": {"r²SCAN": 0.0, "PBEsol": 0.0, "RPBE": 0.0}, "in r²SCAN": {"parts": [{"part": "Si interstitial", "neighbours": {"Si": "2 at 2.27, 1 at 2.37, 1 at 2.45", "Rh": "2 at 2.34, 2 at 2.36, 1 at 2.43, 1 at 2.78"}, "Bader charge": 0.73, "Bader volume": 8.5}], "structure": {"elements, in order": "Si49Rh48", "positions": [[-3.7991, -0.7885, 0.3368], [-4.6329, -2.3174, 3.3988], [-1.0124, -0.7855, 2.8461], [-1.7309, 6.952, 6.0051], [-3.7692, -0.4584, 6.9593], [-4.5296, 6.9521, 3.5227], [-1.0224, -0.7571, 9.1842], [-1.7174, 0.8419, 6.0432], [-3.7915, 2.2228, 0.3528], [-4.5205, 0.8516, 3.5237], [-0.9755, 2.2602, 2.8619], [-1.7325, 0.7324, -0.3697], [-3.7916, 2.4119, 6.7313], [-4.5284, -8.499, 3.5656], [-0.9754, 2.3744, 9.2404], [-1.7326, 3.9023, 6.0087], [-3.7694, -4.1756, 6.9605], [-4.5285, 3.8641, 3.5657], [-1.0226, -3.8775, 9.1839], [-1.7177, -5.4765, 6.0433], [-3.7992, 5.423, 6.7154], [-4.5205, -5.4865, 3.5238], [-1.0124, -3.8493, 2.8461], [-7.3273, 3.8269, -0.3491], [-9.3375, -3.8727, 0.3731], [-10.0729, 3.8673, -2.8197], [-6.5949, -3.8772, 2.8016], [-7.3372, -2.3174, 5.9918], [-9.3374, -0.7622, 0.3732], [-10.064, -2.3175, 3.5629], [-6.5949, -0.7578, 2.8016], [-7.3109, 0.7614, -0.3649], [-9.3365, -6.9513, 0.375], [-10.0579, 0.7778, -2.8164], [-6.589, -6.918, 2.8447], [-7.3274, 0.8076, 6.0293], [-9.3364, 2.3166, 0.3751], [-10.0727, 0.7674, 3.559], [-6.5891, 2.2831, 2.8447], [-7.3109, -5.3962, -0.3649], [-9.3271, 5.4036, 0.3769], [-10.0579, 3.8569, 3.5621], [-6.5646, 5.3874, 2.7878], [-7.3307, -2.3175, -0.3919], [-9.3271, -0.7689, 6.7554], [-10.0628, -2.3173, -2.8022], [-6.5648, 8.5169, 2.788], [-4.0399, -2.3175, 5.6911], [-1.6059, -2.3173, 5.9735], [-2.7723, -2.3175, 1.9179], [-2.7932, -0.6867, 4.5334], [-5.5599, -2.3175, 1.2359], [-0.0067, -0.7411, 5.1053], [-2.8159, -2.3167, 8.1865], [-2.7757, 8.4699, 4.447], [-5.5378, -2.317, 7.6027], [0.0049, -0.7816, 11.4733], [-2.7585, 0.7058, 1.9085], [-2.7713, 2.339, 4.5103], [-5.5422, 0.748, 1.2772], [0.0019, 2.3393, 5.1029], [-2.7322, 0.9659, 8.3567], [-2.7713, -6.974, 4.5104], [-5.5533, 0.8742, 7.6681], [0.0018, -6.974, 5.1029], [-2.7322, 3.6686, 1.9781], [-2.7757, 5.4343, 4.4467], [-5.5532, 3.7602, 1.2896], [0.0048, 5.4162, 5.0947], [-2.7585, 3.9287, 8.2871], [-2.7932, -3.9481, 4.5335], [-5.5422, -5.3829, 1.2772], [-0.0068, -3.8936, 5.1052], [-8.3131, -5.4059, 1.9083], [-8.3091, -3.8838, 4.4876], [-11.0736, -5.4477, 1.3064], [-5.5421, -3.995, 5.0657], [-8.3201, -2.3175, 1.9002], [-8.3091, -0.7511, 4.4875], [-11.091, -2.3173, 1.3113], [-5.5422, -0.64, 5.0655], [-8.3086, -8.4813, 1.9053], [-8.3325, 2.3088, -1.8919], [-11.0749, 0.7414, -5.0781], [-5.5625, 2.2773, -1.2936], [-8.313, 0.7711, 1.9083], [-8.3326, 2.3259, 4.4866], [-11.0734, 0.8129, 1.3063], [-5.5626, 2.3571, 5.0849], [-8.3085, 3.8466, 1.9053], [-8.3275, -3.8718, -1.9091], [-11.0748, 3.8932, 1.3004], [-5.5551, 5.4173, 5.0573], [-8.2963, 6.9521, 1.9002], [-8.3275, -0.763, -1.9091], [-11.0775, 6.952, 1.305], [-5.5551, -0.7828, -1.3213]]}}}, {"form": 2, "energy, eV": {"r²SCAN": 0.24, "PBEsol": 0.21, "RPBE": 0.2}, "in r²SCAN": {"parts": [{"part": "Si interstitial", "neighbours": {"Rh": "1 at 2.20, 1 at 2.23, 1 at 2.34, 1 at 2.37, 1 at 2.73", "Si": "1 at 2.54, 1 at 2.56, 1 at 2.58"}}], "dumbbell": "Si and Si share Si's site, 2.56 Å apart along about ⟨01-1⟩.", "other atoms far off any site, with that distance": [["Si", 1.45]]}}, {"form": 3, "energy, eV": {"r²SCAN": 0.49, "PBEsol": 0.51, "RPBE": 0.45}, "in r²SCAN": {"parts": [{"part": "Si interstitial", "neighbours": {"Si": "1 at 2.29, 1 at 2.36, 1 at 2.52, 1 at 2.71", "Rh": "3 at 2.35, 1 at 2.45, 2 at 2.59"}}], "dumbbell": "Si and Si share Si's site, 2.52 Å apart along about ⟨010⟩.", "other atoms far off any site, with that distance": [["Si", 1.43]]}}], "hops, with energies likewise": [{"hop": 1, "from form": 1, "to form": 2, "moves": ["Si goes 1.28 Å, from Si's site to off the sites"], "saddle, eV": {"r²SCAN": 0.24, "PBEsol": 0.2, "RPBE": 0.2}}, {"hop": 2, "from form": 1, "to form": 1, "moves": ["Si goes 2.01 Å, from Si's site to off the sites", "Si goes 1.82 Å, from off the sites to Si's site"], "saddle, eV": {"r²SCAN": 0.46, "PBEsol": 0.39, "RPBE": 0.37}, "r²SCAN Vineyard prefactor from form 1, THz": 1.7}, {"hop": 3, "from form": 1, "to form": 3, "moves": ["Si goes 1.31 Å, from Si's site to off the sites"], "saddle, eV": {"r²SCAN": 0.56, "PBEsol": 0.55, "RPBE": 0.49}, "r²SCAN Vineyard prefactor from form 1, THz": 7.9}, {"hop": 4, "from form": 1, "to form": 1, "moves": ["Si goes 2.29 Å, from off the sites to Si's site", "Si goes 1.89 Å, from Si's site to off the sites"], "saddle, eV": {"r²SCAN": 1.42, "PBEsol": 1.46, "RPBE": 1.28}, "r²SCAN Vineyard prefactor from form 1, THz": 0.75}, {"hop": 5, "from form": 1, "to form": 1, "moves": ["Si goes 2.23 Å, from off the sites to Si's site", "Si goes 2.12 Å, from Si's site to off the sites"], "saddle, eV": {"r²SCAN": 1.5, "PBEsol": 1.48, "RPBE": 1.3}, "r²SCAN Vineyard prefactor from form 1, THz": 8.4}], "directions": {"along a": {"the hops in one period of r²SCAN's route, each in some orientation and sense": [4, 2, 4, 2], "limiting hop": {"r²SCAN": 4, "PBEsol": 4, "RPBE": 4}, "migration barrier, eV": {"r²SCAN": 1.42, "PBEsol": 1.46, "RPBE": 1.28, "spread": "0.18 eV, or 13% of their mean size"}, "activation energy, with its formation, eV": {"r²SCAN": 4.37, "PBEsol": 4.53, "RPBE": 4.05, "spread": "0.47 eV, or 11% of their mean size"}, "r²SCAN migration volume": 3.9, "rates": {"r²SCAN unstable mode, i THz": 4.5, "r²SCAN Vineyard prefactor from form 1, in the fixed cell, THz": 0.75, "prefactor with thermal expansion, as used, THz": 3.8, "log10 of the passages over one such saddle each way, per second, over the number of defects in the lowest form": {"100 °C": {"r²SCAN": -6.6, "PBEsol": -7.1, "RPBE": -4.6, "spread": 2.5}, "300 °C": {"r²SCAN": 0.1, "PBEsol": -0.2, "RPBE": 1.4, "spread": 1.6}, "400 °C": {"r²SCAN": 1.9, "PBEsol": 1.7, "RPBE": 3.0, "spread": 1.3}}}, "log10 of the defect's own diffusion coefficient at 300 °C, in cm²/s": {"r²SCAN": -14.3, "PBEsol": -14.2, "RPBE": -12.7}, "limiting saddle, in r²SCAN": {"moving atoms": [{"element": "Si", "off the straight line": 0.17, "neighbours": {"Rh": "1 at 2.20, 1 at 2.22, 1 at 2.52", "Si": "1 at 2.34, 1 at 2.35, 1 at 2.48, 1 at 2.65"}, "Bader charge": 0.96, "Bader volume": 10.1}, {"element": "Si", "off the straight line": 0.04, "neighbours": {"Rh": "1 at 2.29, 2 at 2.37, 1 at 2.46, 1 at 2.51, 1 at 2.78", "Si": "1 at 2.30, 1 at 2.35, 1 at 2.50, 1 at 2.69"}, "Bader charge": 0.84, "Bader volume": 9.3}], "structure": {"elements, in order": "Si49Rh48", "positions": [[-3.7938, -0.7772, 0.3457], [-4.5225, -2.3438, 3.507], [-0.9836, -0.753, 2.8215], [-1.7296, 6.9617, 6.0165], [-4.1672, -0.7328, 7.1296], [-4.5397, 6.9274, 3.5345], [-0.9206, -0.7793, 9.3113], [-1.75, 1.118, 5.9413], [-3.7933, 2.239, 0.3226], [-4.5347, 0.7977, 3.563], [-0.9898, 2.2968, 2.8202], [-1.7228, 0.7497, -0.3665], [-3.8053, 2.4108, 6.7147], [-4.5294, -8.4952, 3.5325], [-0.9907, 2.3664, 9.2178], [-1.7329, 3.9514, 6.0284], [-3.8732, -4.1704, 6.7711], [-4.5521, 3.8804, 3.5359], [-1.0119, -3.943, 9.2279], [-1.7137, -5.4561, 6.0004], [-3.7899, 5.4414, 6.7411], [-4.5579, -5.4782, 3.5023], [-1.0065, -3.8391, 2.8377], [-7.3141, 3.8499, -0.3546], [-9.3474, -3.8699, 0.3355], [-10.0474, 3.8873, -2.8418], [-6.568, -3.8493, 2.8224], [-7.2947, -2.349, 6.0195], [-9.2874, -0.7966, 0.3549], [-10.029, -2.334, 3.596], [-6.5529, -0.7859, 2.8246], [-7.2978, 0.7591, -0.382], [-9.317, -6.9438, 0.3612], [-10.0367, 0.8024, -2.8237], [-6.6039, -6.8823, 2.8546], [-7.2878, 0.7907, 6.001], [-9.3172, 2.3213, 0.3739], [-10.0351, 0.7741, 3.5842], [-6.5836, 2.2608, 2.8502], [-7.3058, -5.3926, -0.3726], [-9.324, 5.399, 0.3852], [-10.0681, 3.8711, 3.5729], [-6.5987, 5.328, 2.8599], [-7.292, -2.3163, -0.3854], [-9.2869, -0.7738, 6.7882], [-10.0845, -2.3171, -2.7786], [-6.5493, 8.4915, 2.7249], [-2.971, -2.3258, 5.6502], [-1.498, -0.9655, 6.8847], [-2.7571, -2.2875, 1.921], [-2.7013, -0.495, 4.4288], [-5.5322, -2.3087, 1.2627], [0.0376, -0.7024, 5.0972], [-2.8153, -2.4639, 8.1611], [-2.7568, 8.4835, 4.4341], [-5.5616, -2.5353, 7.6699], [0.0398, -0.7789, 11.5124], [-2.7594, 0.7762, 1.8676], [-2.7885, 2.471, 4.4275], [-5.5496, 0.7445, 1.2834], [0.0203, 2.3876, 5.0988], [-2.7264, 0.789, 8.2016], [-2.7765, -7.0468, 4.4426], [-5.5487, 0.9908, 7.6542], [0.0022, -6.9737, 5.0955], [-2.7539, 3.761, 1.8921], [-2.7775, 5.446, 4.4481], [-5.5703, 3.7449, 1.2942], [0.0075, 5.4063, 5.1118], [-2.7608, 3.8798, 8.2374], [-2.8208, -4.1189, 4.3874], [-5.5468, -5.3476, 1.2796], [-0.0195, -3.9255, 5.0644], [-8.3088, -5.3786, 1.8925], [-8.311, -3.8729, 4.4838], [-11.0679, -5.4385, 1.2799], [-5.5476, -3.9159, 5.0663], [-8.301, -2.3357, 1.9012], [-8.2627, -0.7866, 4.5007], [-11.0682, -2.4271, 1.3951], [-5.45, -0.8411, 5.1278], [-8.2875, -8.4534, 1.9005], [-8.3273, 2.3267, -1.8943], [-11.0562, 0.7766, -5.0858], [-5.5618, 2.2932, -1.2976], [-8.322, 0.7504, 1.9015], [-8.3261, 2.3176, 4.482], [-11.0839, 0.8104, 1.3102], [-5.5557, 2.3598, 5.08], [-8.3153, 3.8322, 1.9168], [-8.3287, -3.8544, -1.8951], [-11.0694, 3.8965, 1.3093], [-5.5503, 5.4133, 5.0852], [-8.3086, 6.9222, 1.9108], [-8.2996, -0.7722, -1.9196], [-11.076, 6.9659, 1.307], [-5.5289, -0.7769, -1.3428]]}}}, "along b": {"the hops in one period of r²SCAN's route, each in some orientation and sense": [2, 2], "limiting hop": {"r²SCAN": 2, "PBEsol": 2, "RPBE": 2}, "migration barrier, eV": {"r²SCAN": 0.46, "PBEsol": 0.39, "RPBE": 0.37, "spread": "0.10 eV, or 24% of their mean size"}, "activation energy, with its formation, eV": {"r²SCAN": 3.41, "PBEsol": 3.46, "RPBE": 3.14, "spread": "0.32 eV, or 9% of their mean size"}, "r²SCAN migration volume": 1.3, "rates": {"r²SCAN unstable mode, i THz": 4.2, "r²SCAN Vineyard prefactor from form 1, in the fixed cell, THz": 1.7, "prefactor with thermal expansion, as used, THz": 2.9, "log10 of the passages over one such saddle each way, per second, over the number of defects in the lowest form": {"100 °C": {"r²SCAN": 6.2, "PBEsol": 7.2, "RPBE": 7.5, "spread": 1.3}, "300 °C": {"r²SCAN": 8.4, "PBEsol": 9.1, "RPBE": 9.2, "spread": 0.8}, "400 °C": {"r²SCAN": 9.0, "PBEsol": 9.6, "RPBE": 9.7, "spread": 0.7}}}, "log10 of the defect's own diffusion coefficient at 300 °C, in cm²/s": {"r²SCAN": -6.7, "PBEsol": -6.2, "RPBE": -6.0}, "limiting saddle, in r²SCAN": {"moving atoms": [{"element": "Si", "off the straight line": 0.22, "neighbours": {"Rh": "1 at 2.22, 1 at 2.26, 1 at 2.36, 1 at 2.41, 1 at 2.46", "Si": "1 at 2.38, 1 at 2.40, 1 at 2.42, 1 at 2.72"}, "Bader charge": 1.06, "Bader volume": 8.4}, {"element": "Si", "off the straight line": 0.1, "neighbours": {"Rh": "2 at 2.29, 1 at 2.40, 1 at 2.48", "Si": "2 at 2.40, 1 at 2.63"}, "Bader charge": 0.81, "Bader volume": 10.6}], "structure": {"elements, in order": "Si49Rh48", "positions": [[-3.7962, -0.7831, 0.3438], [-4.5326, -2.3297, 3.4791], [-0.9983, -0.7928, 2.8273], [-1.7565, 6.9604, 5.9656], [-3.8016, -0.5479, 6.6905], [-4.5762, 7.1225, 3.724], [-0.9696, -0.6994, 9.2306], [-1.7074, 0.7613, 6.02], [-3.8039, 2.2403, 0.3293], [-4.5267, 0.696, 3.5404], [-0.9627, 2.2339, 2.8637], [-1.7361, 0.7907, -0.3596], [-3.7922, 2.3511, 6.7313], [-4.5258, -8.426, 3.5469], [-1.003, 2.3469, 9.217], [-1.7632, 3.8551, 5.9625], [-3.9677, -3.9094, 8.5575], [-4.5663, 3.6686, 3.7436], [-1.0195, -3.8763, 9.1326], [-1.7875, -5.4086, 6.0491], [-3.7964, 5.4109, 6.7149], [-4.5274, -5.4152, 3.5153], [-0.9813, -3.8648, 2.7963], [-7.2993, 3.8672, -0.337], [-9.3518, -3.8749, 0.3779], [-10.0909, 3.8582, -2.8326], [-6.6073, -3.8647, 2.7866], [-7.3402, -2.3433, 6.0306], [-9.3209, -0.7584, 0.3764], [-10.0904, -2.3208, 3.5632], [-6.5937, -0.8017, 2.8132], [-7.327, 0.8173, -0.339], [-9.3384, -6.9588, 0.3612], [-10.0498, 0.7754, -2.8202], [-6.5879, -6.9192, 2.8274], [-7.3365, 0.7268, 6.031], [-9.3337, 2.3298, 0.3744], [-10.0614, 0.7856, 3.5729], [-6.5822, 2.2611, 2.8511], [-7.3065, -5.4264, -0.3734], [-9.3538, 5.3996, 0.3672], [-10.0565, 3.8462, 3.5491], [-6.5997, 5.3898, 2.8476], [-7.3188, -2.3081, -0.3795], [-9.3378, -0.7832, 6.7565], [-10.0578, -2.3265, -2.8098], [-6.593, 8.5642, 2.8546], [-3.8216, -3.1492, 6.288], [-1.604, -2.2959, 5.9447], [-2.7584, -2.3187, 1.8604], [-2.7771, -0.8007, 4.4697], [-5.5479, -2.3247, 1.2555], [0.0142, -0.754, 5.0935], [-2.7545, -2.0283, 8.2302], [-2.7803, 8.5657, 4.4687], [-5.5226, -2.261, 7.7304], [-0.0085, -0.7604, 11.4715], [-2.7501, 0.6774, 1.8873], [-2.7775, 2.2219, 4.494], [-5.5435, 0.7413, 1.3096], [-0.0038, 2.3137, 5.093], [-2.7475, 0.8675, 8.2813], [-2.7874, -6.9257, 4.4757], [-5.5486, 0.7991, 7.6811], [-0.0158, -6.9434, 5.0951], [-2.7091, 3.5469, 1.9298], [-2.826, 5.4202, 4.3538], [-5.5108, 3.7698, 1.3673], [-0.0516, 5.4009, 5.0756], [-2.7601, 3.881, 8.243], [-2.7639, -3.9041, 4.4086], [-5.5428, -5.3995, 1.2668], [-0.0034, -3.9001, 5.0923], [-8.3205, -5.4162, 1.8995], [-8.3581, -3.8805, 4.4795], [-11.0851, -5.4541, 1.2943], [-5.6002, -3.8717, 5.0431], [-8.3285, -2.3239, 1.9034], [-8.3296, -0.805, 4.4868], [-11.0891, -2.2751, 1.3058], [-5.5543, -0.8681, 5.0968], [-8.3109, -8.4891, 1.906], [-8.3323, 2.3475, -1.8889], [-11.0666, 0.7396, -5.0901], [-5.5663, 2.3692, -1.2767], [-8.3112, 0.7757, 1.9155], [-8.3304, 2.2878, 4.4889], [-11.0642, 0.8099, 1.2966], [-5.5778, 2.1589, 5.1354], [-8.2977, 3.8651, 1.9089], [-8.3253, -3.8744, -1.8844], [-11.0775, 3.8587, 1.2728], [-5.5554, 5.4077, 5.0911], [-8.294, 6.9478, 1.914], [-8.329, -0.736, -1.8869], [-11.074, 6.9512, 1.276], [-5.5784, -0.6306, -1.2521]]}}}, "along c": {"the hops in one period of r²SCAN's route, each in some orientation and sense": [2, 2], "limiting hop": {"r²SCAN": 2, "PBEsol": 2, "RPBE": 2}, "energies and rates": "the same as along b", "log10 of the defect's own diffusion coefficient at 300 °C, in cm²/s": {"r²SCAN": -6.3, "PBEsol": -5.6, "RPBE": -5.5}}}, "for reference, copper's vacancy, calculated alike": {"migration barrier, eV": {"r²SCAN": 0.81, "PBEsol": 0.82, "RPBE": 0.69}, "activation energy, with its formation, eV": {"r²SCAN": 1.96, "PBEsol": 2.07, "RPBE": 1.68}}, "run_times": ["r²SCAN relaxation of the crystal, and its stresses in each functional, in our DFT code (8 atoms): 112 s on 16 vCPUs (AMD EPYC).", "r²SCAN relaxation in our DFT code, 2 runs (96 to 97 atoms): 14 to 79 s each on 16 vCPUs (AMD EPYC).", "r²SCAN single point, with a search for lower electronic states, in our DFT code (96 atoms): 958 s on 16 vCPUs (AMD EPYC).", "PBEsol single point, with a search for lower electronic states, in our DFT code, 8 runs (96 to 97 atoms): 12 to 20 s each on one H200.", "RPBE single point, with a search for lower electronic states, in our DFT code, 8 runs (96 to 97 atoms): 14 to 18 s each on one H200.", "r²SCAN vibrations in our DFT code, 5 runs (96 to 97 atoms): 21 to 904 s each on one H200.", "search for forms and paths on a learned potential (97 atoms): 3,851 s on 16 vCPUs (AMD EPYC).", "r²SCAN single points on proposed structures in our DFT code, 3 runs (97 atoms): 204 to 312 s each on 16 vCPUs (AMD EPYC).", "r²SCAN relaxation in our DFT code, 3 runs (97 atoms): 8 to 11 s each on one H200.", "r²SCAN climbing-image elastic band in our DFT code, 7 runs (97 atoms): 24 to 45 s each on one H200.", "r²SCAN single point, with a search for lower electronic states, in our DFT code, 7 runs (97 atoms): 21 to 29 s each on one H200.", "PBEsol single point, with a search for lower electronic states, in our DFT code (97 atoms): 15 s on one H100.", "r²SCAN single point, with a search for lower electronic states, in our DFT code (97 atoms): 23 s on one H100.", "RPBE single point, with a search for lower electronic states, in our DFT code (97 atoms): 21 s on one H100."]}